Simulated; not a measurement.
{"property": "how strain changes a point defect's energies", "host": "zinc-blende GaAs", "formula": "GaAs", "defect": "Be on a site of Ga paired with Te on a site of As", "symbol": "Be_Ga–Te_As", "method": "Plane-wave PAW DFT, in a supercell of 256 sites with one k-point away from Γ, Gaussian smearing of 0.01 eV and no symmetry, at 0 K and without vibrations, dispersion or spin–orbit coupling. Each charge starts from its own lowest site, structure and spin, which a search of many sites, rebonded shapes and random moves had found in r²SCAN and HSE06, without strain and with an older build. HSE06 relaxed the atoms to 0.005 eV/Å without strain, and to 0.01 at each strain of the series. DD-r²SCAN and r²SCAN each moved the atoms again, without strain. Each method has its own lattice and elastic constants, and its cutoff's middle is 390 eV in HSE06, 450 eV in DD-r²SCAN and 450 eV in r²SCAN. DD-r²SCAN is a dielectric-dependent global hybrid on r²SCAN, whose 8.6% of exact exchange is the inverse of r²SCAN's optical permittivity. G₀W₀ gives only the slope of the host's gap, on r²SCAN's orbitals and lattice and among 6×6×6 k-points, and warned that its gap or screening isn't converged. Each relaxed cell was searched for lower electronic states. A strained one starts from the unstrained structure and magnetic order, so another form may come lower under strain. Dipoles come from the stress less the perfect supercell's, averaged over the defect's own symmetry.", "known_error": "Against measurements, and as a share of their mean size, HSE06 missed the volumes of 12 dopants in Si, Ge, GaAs and diamond by 20% on average, the pressure shifts of 16 levels in Si, Ge, GaAs and InP by 19%, and the traceless dipoles of 6 defects in Si and diamond by 26%, with every clear sign right. Most of those levels' shifts are largely the band's own. No other host was checked, and so no oxide or nitride.", "definitions": "Strain and stress are positive in tension. The conventional cell's a lies along x and its b in the plane of x and y, and tensors are listed as xx, yy, zz, yz, xz and xy. The elastic dipole is minus the formation energy's slope in the strain, with the atoms' chemical potentials fixed. The relaxation volume is that energy's slope in the pressure, where 1 Å³ is 6.24 meV/GPa. It's the crystal's change of volume at a fixed number of sites. An atom's listed neighbours are only its nearest, and may leave out bonds that are over about a tenth longer. Under biaxial strain the crystal is a film on the named plane with a free face, and under uniaxial stress a bar along the named direction with free sides, both by linear elasticity. Slopes are for the printed orientation under each equivalent plane or direction. The series takes at each sign the one that lowers the energy most, as if the defect could turn.", "notes": [], "host_crystal": {"space_group": "F-43m", "a_b_c_Å": {"HSE06": [5.684, 5.684, 5.684], "DD-r²SCAN": [5.658, 5.658, 5.658], "r²SCAN": [5.668, 5.668, 5.668]}, "volume_per_atom_Å3": {"HSE06": 22.95, "DD-r²SCAN": 22.64, "r²SCAN": 22.76}, "bulk_modulus_GPa": {"HSE06": 72, "DD-r²SCAN": 75, "r²SCAN": 72}, "elastic_constants_in_HSE06_GPa": {"C11": 117, "C12": 50, "C44": 60}, "band_gap_eV": {"HSE06": 1.28, "DD-r²SCAN": 1.4, "r²SCAN": 0.96}, "gap_under_pressure_meV_per_GPa": {"HSE06": 117.0, "DD-r²SCAN": 113.9, "r²SCAN": 110.7, "G₀W₀": 123.9}}, "states": [{"charge": 0, "net_spin_μB": 0, "structure_in_HSE06": {"point_group_within_0.04_Å": "3m", "in_words": "One Be has 3 As at 2.27 Å and 1 Te at 2.51 Å, and lies 0.18 Å from a site of Ga, which in the perfect crystal has 4 neighbours at a mean 2.46 Å. One Te has 1 Be at 2.51 Å and 3 Ga at 2.68 Å, and lies on a site of As, which in the perfect crystal has 4 neighbours at a mean 2.46 Å.", "nearest_atoms_Å": ["Te -0.72 -0.72 -0.72", "Be 0.72 0.72 0.72", "As 1.97 1.97 -0.70", "As 1.97 -0.70 1.97", "As -0.70 1.97 1.97", "Ga 0.73 -2.32 -2.32", "Ga -2.32 0.73 -2.32", "Ga -2.32 -2.32 0.73"]}, "Bader_charges_and_volumes_in_HSE06": "Be +1.54 e and 2.9 Å³; Te -0.75 e and 37.6 Å³; the perfect host's As -0.82 e and 29.4 Å³; the perfect host's Ga +0.82 e and 16.5 Å³", "elastic_dipole_eV": {"HSE06": [-0.5, -0.5, -0.5, 0.1, 0.1, 0.1], "DD-r²SCAN": [0.0, 0.0, 0.0, 0.1, 0.1, 0.1], "r²SCAN": [-0.1, -0.1, -0.1, 0.1, 0.1, 0.1]}, "relaxation_volume_Å3": {"HSE06": -1.1, "DD-r²SCAN": -0.1, "r²SCAN": -0.1}, "slopes_of_the_formation_energy": {"meV_per_%_of_biaxial_strain": {"(0 0 1), (0 1 0), (1 0 0)": {"HSE06": 6, "DD-r²SCAN": 0, "r²SCAN": 1}}, "meV_per_%_of_strain_under_uniaxial_stress": {"[1 1 0], [0 1 1], [1 0 1]": {"HSE06": 2, "DD-r²SCAN": -1, "r²SCAN": -1}, "[1 -1 0], [1 0 -1], [0 1 -1]": {"HSE06": 4, "DD-r²SCAN": 1, "r²SCAN": 2}}}}], "agreement_of_the_methods": "Each of the defect's volumes and slopes has 3 methods. Of the 1 that aren't close to zero, they agree on every sign, and their range is a median 95% of the largest size.", "series_in_HSE06": {"hydrostatic_pressure": {"volume_change_%": [-1.5, 0.0, 1.5], "pressure_GPa": [1.12, 0.0, -1.04], "band_gap_eV": [1.413, 1.285, 1.158], "charge_0": {"change_in_formation_energy_meV": [-8, 0, 6], "mean_distance_from_Be_to_its_3_nearest_As_Å": [2.252, 2.266, 2.28], "mean_distance_from_Te_to_its_1_nearest_Be_Å": [2.489, 2.507, 2.526]}}, "biaxial_strain_on_(0 0 1)_unless_another_is_named": {"strain_%": [-2.0, -1.0, 0.0, 1.0, 2.0], "stress_GPa": [-2.67, -1.29, 0.0, 1.2, 2.32], "volume_change_per_unit_strain": 1.15, "band_gap_eV": [1.392, 1.342, 1.285, 1.114, 0.947], "charge_0": {"change_in_formation_energy_meV": [-15, -7, 0, 5, 7], "mean_distance_from_Be_to_its_3_nearest_As_Å": [2.245, 2.255, 2.266, 2.277, 2.287], "mean_distance_from_Te_to_its_1_nearest_Be_Å": [2.481, 2.494, 2.507, 2.521, 2.536]}}, "uniaxial_stress_along_[1 1 0]_unless_another_is_named": {"strain_%": [-1.0, 0.0, 1.0], "stress_GPa": [-1.25, 0.0, 1.19], "volume_change_per_unit_strain": 0.56, "band_gap_eV": [1.27, 1.285, 1.2], "charge_0": {"direction": ["[1 -1 0]", null, "[1 1 0]"], "change_in_formation_energy_meV": [-5, 0, 1], "mean_distance_from_Be_to_its_3_nearest_As_Å": [2.258, 2.266, 2.269], "mean_distance_from_Te_to_its_1_nearest_Be_Å": [2.509, 2.507, 2.522]}}}, "run_times": ["HSE06 relaxation and search for lower states of the perfect supercell, in the DFT code (256 atoms): 90 s on one H200.", "HSE06 relaxation and search for lower states, in the DFT code (256 atoms): 105 s on one H100.", "HSE06 relaxations and searches for lower states under strain of the perfect supercell, in the DFT code, 4 runs (256 atoms): 169 to 311 s each on one H200.", "HSE06 relaxations and searches for lower states under strain, in the DFT code (256 atoms): 743 s on one H100.", "DD-r²SCAN relaxation and search for lower states of the perfect supercell, in the DFT code (256 atoms): 122 s on one H200.", "DD-r²SCAN relaxation and search for lower states, in the DFT code (256 atoms): 142 s on one H100.", "r²SCAN relaxation and search for lower states of the perfect supercell, in the DFT code (256 atoms): 281 s on 32 vCPUs (AMD EPYC).", "r²SCAN relaxation and search for lower states, in the DFT code (256 atoms): 613 s on 32 vCPUs (Intel Xeon 6975P-C)."]}